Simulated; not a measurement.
{"material": "F-43m BN(110) on P6₃mc GaN(11-20)", "family": "junctions of semiconductors and insulators", "design": {"substrate": "GaN", "film": "BN F-43m", "fit": 1}, "method": "One abrupt interface between two stoichiometric slabs in vacuum, at 0 K, with the film strained to the substrate. Indices are on the axes of each space group's standard setting. Each crystal was relaxed beforehand in r²SCAN+rVV10 in VASP. The learned potential PET-MAD ranked its faces and endings, and with D3 chose the arrangement, and but for magnetic metals and some other magnets set the film's thinning and inner displacements and each slab's far face, which DFT holds as they are. r²SCAN+rVV10 in our DFT code (PAW, 480 eV, dipole correction) relaxed up to 6 Å on each side of the interface, and the same atoms of each slab alone, for up to three pairs of endings. The values are those of the pair with the highest work of separation less the cost of its two cuts, which is the potential's less what the bare slabs gain in DFT. Band edges are those of the unstrained bulk crystals in HSE06, plus any spin–orbit shift from r²SCAN in VASP, lined up by the atoms' potentials in each slab's middle, and followed to the interface along any field there.", "check_against_measurements": {"summary": "The valence offsets were compared with published measurements on 103 pairs, whatever face was measured, and the conduction offsets on 40, many of them derived from measured gaps. They were 0.91 and 0.93 eV off (root mean square). Half of the valence offsets were within 0.38 eV, but 19 missed by over 1 eV, and the worst by 3.9 eV. Sorted afterwards, those with a face that is said to be made neutral by a partly filled plane, or with a warning of a field, did no better than predicting no change, and those with a gap of over 6 eV were about 1.2 eV off. The work and the dipole are unchecked. About a fifth of the library was added after this comparison: most of its magnets, ordered alloys and semimetals, every crystal of over 24 atoms, and those with Pr, Nd or a noble gas.", "properties": {"valence offset": {"bar": "missed, with a mean error in a change of 0.92 eV, against a bar of 0.35 and 1.76 for predicting no change", "least_change_taken_as_resolved": "0.95 eV"}, "conduction offset": {"bar": "missed, with a mean error in a change of 0.70 eV, against a bar of 0.35 and 1.42 for predicting no change", "least_change_taken_as_resolved": "0.95 eV"}}}, "known_limit": "Our DFT code often warns that a k-mesh, which is shifted off Γ, lacks the crystal's symmetry. For 107 bulk crystals with that warning, the HSE06 gaps were within 0.1 eV of VASP's. Its effect on the slabs is untested.", "warnings": ["Nothing tests how far the two crystals would react in time, or whether this interface could be grown. Other faces, endings or oxygen contents can give very different values."], "substrate": {"formula": "GaN", "space_group": "P6_3mc", "lattice_lengths_A": [3.182, 3.182, 5.183], "face": "(11-20)", "cells_in_the_ending": 1, "outer_planes_before_relaxing": "Ga₂N₂, Ga₂N₂ at 1.6 Å", "on_the_relaxed_bare_face": "each element's outermost atom lies at a depth of 0.0 Å for N and 0.2 Å for Ga", "hse06_gap_eV": 3.2, "r2scan_rvv10_gap_without_spin_orbit_coupling_eV": 2.32, "spin_orbit_coupling_included": true, "bare_ionisation_energy_eV": 6.62, "bare_electron_affinity_eV": 3.42}, "film": {"formula": "BN", "space_group": "F-43m", "lattice_lengths_A": [3.611, 3.611, 3.611], "face": "(110)", "cells_in_the_ending": 1, "outer_planes_before_relaxing": "BN, BN at 1.3 Å, BN at 2.6 Å", "on_the_relaxed_bare_face": "each element's outermost atom lies at a depth of 0.0 Å for N and 0.2 Å for B", "note": "The lattice lengths are the unstrained crystal's, and the bare levels the strained film's.", "hse06_gap_eV": 5.79, "r2scan_rvv10_gap_without_spin_orbit_coupling_eV": 4.96, "spin_orbit_coupling_included": false, "bare_ionisation_energy_eV": 8.01, "bare_electron_affinity_eV": 2.22}, "fit": "6 cells of BN(110) on 2 of GaN(11-20), with [1-10] along [0001], in 57.1 Å² and 228 atoms; the film is strained by +1.8% and +1.5% in the plane and −0.2% along its normal", "values": {"valence_offset_eV": -0.88, "conduction_offset_eV": 1.72, "work_of_separation_J_per_m2": 0.84, "shortest_distance_across_A": 1.56, "interface_dipole_eV": 0.51, "alignment": "straddling (type I), with the lower conduction edge in GaN and the higher valence edge in GaN"}, "standard_errors": {}, "definitions": {"valence_offset_eV": "The film's valence edge less the substrate's.", "conduction_offset_eV": "The film's conduction edge less the substrate's.", "work_of_separation_J_per_m2": "The energy to part the interface into two relaxed slabs, with the film still strained.", "shortest_distance_across_A": "The shortest distance between an atom of the substrate and one of the film.", "interface_dipole_eV": "How far joining raises the film's levels against the substrate's, from where a common vacuum level puts them."}, "search": ["the learned potential PET-MAD, with D3's dispersion, relaxed 32 placings, and has a work of separation of 0.89 J/m² for this one", "GaN ends, before relaxing and in one cell of its face, in Ga₂N₂, Ga₂N₂ at 1.6 Å", "BN ends, before relaxing and in one cell of its face, in BN, BN at 1.3 Å, BN at 2.6 Å"], "other_endings": [], "bonding": "shortest distance across 1.56 Å (B–N, the film's atom first); contacts within 1.17 times their covalent radii and 0.7 Å of both atoms' shortest: B–N 3.5 per nm² at 1.56–1.66 Å, N–Ga 3.5 per nm² at 2.09–2.18 Å", "structure": {"cell_A": [[5.183, 0.0, 0.0], [0.0, 11.024, 0.0], [0.0, 0.0, 46.08]], "symbols": "Ga Ga N N Ga Ga N N Ga Ga N N Ga Ga N N Ga Ga N N Ga Ga N N Ga Ga N N Ga Ga N N Ga Ga N N Ga Ga N N Ga Ga N N Ga Ga N N Ga Ga N N Ga Ga N N Ga Ga N N Ga Ga N N Ga Ga N N Ga Ga N N Ga Ga N N Ga Ga N N Ga Ga N N Ga Ga N N Ga Ga N N Ga Ga N N B N B N B N B N B N B N B N B N B N B N B N B N B N B N B N B N B N B N B N B N B N B N B N B N B N B N B N B N B N B N B N B N B N B N B N B N B N B N B N B N B N B N B N B N B N B N B N B N B N B N B N B N B N B N B N B N B N B N B N B N B N B N B N B N B N B N", "substrate_atoms": 96, "positions_from_the_learned_potential_A": [[5.06, 0.73, 7.26], [2.46, 4.78, 7.26], [3.25, 0.93, 7.04], [0.66, 4.57, 7.04], [5.18, 3.65, 8.58], [2.59, 1.86, 8.58], [3.23, 3.68, 8.62], [0.64, 1.84, 8.62], [5.18, 0.91, 10.24], [2.59, 4.6, 10.24], [3.22, 0.93, 10.21], [0.63, 4.58, 10.21], [5.18, 3.67, 11.81], [2.59, 1.84, 11.81], [3.23, 3.67, 11.81], [0.64, 1.84, 11.81], [5.18, 0.92, 13.4], [2.59, 4.59, 13.4], [3.23, 0.92, 13.4], [0.64, 4.59, 13.4], [5.18, 3.67, 14.99], [2.59, 1.84, 14.99], [3.23, 3.67, 14.99], [0.64, 1.84, 14.99], [5.18, 0.92, 16.58], [2.59, 4.59, 16.58], [3.23, 0.92, 16.58], [0.64, 4.59, 16.58], [5.18, 3.67, 18.17], [2.59, 1.84, 18.17], [3.23, 3.67, 18.17], [0.64, 1.84, 18.17], [0.01, 0.93, 19.79], [2.58, 4.61, 19.72], [3.24, 0.91, 19.76], [0.63, 4.59, 19.76], [5.17, 3.67, 21.34], [2.6, 1.82, 21.34], [3.22, 3.66, 21.26], [0.64, 1.83, 21.43], [0.01, 0.91, 23.06], [2.58, 4.66, 22.79], [3.25, 0.88, 23.0], [0.65, 4.59, 22.95], [5.07, 3.55, 24.42], [2.52, 2.13, 24.24], [3.28, 3.79, 24.24], [0.74, 1.77, 24.67], [5.06, 6.24, 7.26], [2.46, 10.3, 7.26], [3.25, 6.45, 7.04], [0.66, 10.09, 7.04], [5.18, 9.17, 8.58], [2.59, 7.37, 8.58], [3.23, 9.19, 8.62], [0.64, 7.35, 8.62], [5.18, 6.42, 10.24], [2.59, 10.11, 10.24], [3.22, 6.44, 10.21], [0.63, 10.09, 10.21], [5.18, 9.19, 11.81], [2.59, 7.35, 11.81], [3.23, 9.19, 11.81], [0.64, 7.35, 11.81], [5.18, 6.43, 13.4], [2.59, 10.11, 13.4], [3.23, 6.43, 13.4], [0.64, 10.11, 13.4], [5.18, 9.19, 14.99], [2.59, 7.35, 14.99], [3.23, 9.19, 14.99], [0.64, 7.35, 14.99], [5.18, 6.43, 16.58], [2.59, 10.11, 16.58], [3.23, 6.43, 16.58], [0.64, 10.11, 16.58], [5.18, 9.19, 18.17], [2.59, 7.35, 18.17], [3.23, 9.19, 18.17], [0.64, 7.35, 18.17], [5.17, 6.43, 19.73], [2.6, 10.1, 19.78], [3.22, 6.44, 19.76], [0.65, 10.12, 19.76], [0.01, 9.19, 21.33], [2.57, 7.38, 21.34], [3.23, 9.21, 21.42], [0.63, 7.35, 21.28], [5.17, 6.42, 22.89], [2.59, 10.07, 23.09], [3.24, 6.45, 22.89], [0.66, 10.16, 22.92], [5.14, 9.09, 24.29], [2.51, 7.28, 24.47], [3.31, 9.0, 24.66], [0.73, 7.48, 24.2], [3.42, 5.81, 38.83], [4.72, 6.46, 39.04], [4.72, 7.46, 37.85], [3.42, 8.35, 37.83], [3.42, 9.3, 36.51], [4.72, 6.54, 36.52], [4.72, 7.46, 35.26], [3.42, 8.37, 35.26], [3.42, 5.62, 33.98], [4.72, 6.54, 33.98], [4.72, 7.46, 32.71], [3.42, 8.37, 32.71], [3.42, 9.29, 31.44], [4.72, 6.54, 31.44], [4.72, 7.46, 30.16], [3.42, 8.37, 30.16], [3.42, 9.28, 28.85], [4.72, 6.54, 28.9], [4.7, 7.48, 27.57], [3.42, 8.34, 27.56], [3.35, 9.54, 26.11], [4.72, 6.39, 26.41], [3.42, 2.14, 38.83], [4.72, 2.79, 39.04], [4.72, 3.79, 37.85], [3.42, 4.67, 37.83], [3.42, 5.62, 36.51], [4.72, 2.86, 36.52], [4.72, 3.78, 35.26], [3.42, 4.7, 35.26], [3.42, 1.94, 33.98], [4.72, 2.86, 33.98], [4.72, 3.78, 32.71], [3.42, 4.7, 32.71], [3.42, 5.62, 31.44], [4.72, 2.86, 31.44], [4.72, 3.78, 30.16], [3.42, 4.7, 30.16], [3.43, 5.63, 28.93], [4.72, 2.86, 28.92], [4.73, 3.78, 27.65], [3.43, 4.65, 27.65], [3.46, 5.72, 26.63], [4.71, 2.87, 26.45], [3.42, 9.49, 38.83], [4.72, 10.14, 39.04], [4.72, 0.11, 37.85], [3.42, 1.0, 37.83], [3.42, 1.95, 36.51], [4.72, 10.21, 36.52], [4.72, 0.11, 35.26], [3.42, 1.02, 35.26], [3.42, 9.29, 33.98], [4.72, 10.21, 33.98], [4.72, 0.11, 32.71], [3.42, 1.02, 32.71], [3.42, 1.94, 31.44], [4.72, 10.21, 31.44], [4.72, 0.11, 30.16], [3.42, 1.02, 30.16], [3.42, 1.94, 28.93], [4.72, 10.2, 28.88], [4.73, 0.12, 27.58], [3.43, 1.01, 27.61], [3.42, 2.16, 26.66], [4.71, 10.2, 26.34], [0.83, 5.81, 38.83], [2.13, 6.46, 39.04], [2.13, 7.46, 37.85], [0.83, 8.35, 37.83], [0.83, 9.3, 36.51], [2.13, 6.54, 36.52], [2.13, 7.46, 35.26], [0.83, 8.37, 35.26], [0.83, 5.62, 33.98], [2.13, 6.54, 33.98], [2.13, 7.46, 32.71], [0.83, 8.37, 32.71], [0.83, 9.29, 31.44], [2.13, 6.54, 31.44], [2.13, 7.46, 30.16], [0.83, 8.37, 30.16], [0.83, 9.3, 28.91], [2.13, 6.54, 28.89], [2.15, 7.49, 27.6], [0.83, 8.35, 27.57], [0.82, 9.54, 26.58], [2.18, 6.41, 26.33], [0.83, 2.14, 38.83], [2.13, 2.79, 39.04], [2.13, 3.79, 37.85], [0.83, 4.67, 37.83], [0.83, 5.62, 36.51], [2.13, 2.86, 36.52], [2.13, 3.78, 35.26], [0.83, 4.7, 35.26], [0.83, 1.94, 33.98], [2.13, 2.86, 33.98], [2.13, 3.78, 32.71], [0.83, 4.7, 32.71], [0.83, 5.62, 31.44], [2.13, 2.86, 31.44], [2.13, 3.78, 30.16], [0.83, 4.7, 30.16], [0.83, 5.64, 28.93], [2.13, 2.85, 28.92], [2.13, 3.76, 27.63], [0.85, 4.67, 27.62], [0.84, 5.77, 26.6], [2.12, 2.77, 26.47], [0.83, 9.49, 38.83], [2.13, 10.14, 39.04], [2.13, 0.11, 37.85], [0.83, 1.0, 37.83], [0.83, 1.95, 36.51], [2.13, 10.21, 36.52], [2.13, 0.11, 35.26], [0.83, 1.02, 35.26], [0.83, 9.29, 33.98], [2.13, 10.21, 33.98], [2.13, 0.11, 32.71], [0.83, 1.02, 32.71], [0.83, 1.94, 31.44], [2.13, 10.21, 31.44], [2.13, 0.11, 30.16], [0.83, 1.02, 30.16], [0.83, 1.93, 28.89], [2.12, 10.21, 28.9], [2.1, 0.13, 27.59], [0.81, 1.02, 27.58], [0.8, 2.01, 26.29], [2.07, 10.25, 26.39]], "relaxed_positions_A": [[5.06, 0.73, 7.26], [2.46, 4.78, 7.26], [3.25, 0.93, 7.04], [0.66, 4.57, 7.04], [5.18, 3.65, 8.58], [2.59, 1.86, 8.58], [3.23, 3.68, 8.62], [0.64, 1.84, 8.62], [5.18, 0.91, 10.24], [2.59, 4.6, 10.24], [3.22, 0.93, 10.21], [0.63, 4.58, 10.21], [5.18, 3.67, 11.81], [2.59, 1.84, 11.81], [3.23, 3.67, 11.81], [0.64, 1.84, 11.81], [5.18, 0.92, 13.4], [2.59, 4.59, 13.4], [3.23, 0.92, 13.4], [0.64, 4.59, 13.4], [5.18, 3.67, 14.99], [2.59, 1.84, 14.99], [3.23, 3.67, 14.99], [0.64, 1.84, 14.99], [5.18, 0.92, 16.58], [2.59, 4.59, 16.58], [3.23, 0.92, 16.58], [0.64, 4.59, 16.58], [5.18, 3.67, 18.17], [2.59, 1.84, 18.17], [3.23, 3.67, 18.17], [0.64, 1.84, 18.17], [0.01, 0.93, 19.79], [2.58, 4.61, 19.72], [3.24, 0.91, 19.77], [0.63, 4.59, 19.76], [5.17, 3.68, 21.34], [2.6, 1.82, 21.34], [3.23, 3.66, 21.25], [0.64, 1.84, 21.42], [0.01, 0.91, 23.05], [2.59, 4.67, 22.78], [3.26, 0.89, 23.0], [0.65, 4.6, 22.95], [5.07, 3.55, 24.41], [2.52, 2.14, 24.24], [3.29, 3.79, 24.22], [0.74, 1.77, 24.67], [5.06, 6.24, 7.26], [2.46, 10.3, 7.26], [3.25, 6.45, 7.04], [0.66, 10.09, 7.04], [5.18, 9.17, 8.58], [2.59, 7.37, 8.58], [3.23, 9.19, 8.62], [0.64, 7.35, 8.62], [5.18, 6.42, 10.24], [2.59, 10.11, 10.24], [3.22, 6.44, 10.21], [0.63, 10.09, 10.21], [5.18, 9.19, 11.81], [2.59, 7.35, 11.81], [3.23, 9.19, 11.81], [0.64, 7.35, 11.81], [5.18, 6.43, 13.4], [2.59, 10.11, 13.4], [3.23, 6.43, 13.4], [0.64, 10.11, 13.4], [5.18, 9.19, 14.99], [2.59, 7.35, 14.99], [3.23, 9.19, 14.99], [0.64, 7.35, 14.99], [5.18, 6.43, 16.58], [2.59, 10.11, 16.58], [3.23, 6.43, 16.58], [0.64, 10.11, 16.58], [5.18, 9.19, 18.17], [2.59, 7.35, 18.17], [3.23, 9.19, 18.17], [0.64, 7.35, 18.17], [5.17, 6.43, 19.74], [2.6, 10.1, 19.79], [3.23, 6.44, 19.76], [0.65, 10.11, 19.76], [0.01, 9.19, 21.34], [2.58, 7.39, 21.35], [3.24, 9.22, 21.43], [0.64, 7.35, 21.28], [5.17, 6.43, 22.9], [2.6, 10.07, 23.1], [3.25, 6.45, 22.9], [0.67, 10.16, 22.92], [5.14, 9.11, 24.3], [2.51, 7.28, 24.48], [3.3, 9.0, 24.68], [0.73, 7.5, 24.21], [3.43, 5.79, 38.86], [4.72, 6.45, 39.07], [4.72, 7.44, 37.87], [3.43, 8.33, 37.86], [3.43, 9.28, 36.53], [4.72, 6.52, 36.54], [4.72, 7.44, 35.28], [3.43, 8.35, 35.28], [3.43, 5.6, 34.01], [4.72, 6.52, 34.01], [4.72, 7.44, 32.73], [3.43, 8.35, 32.73], [3.43, 9.27, 31.46], [4.72, 6.52, 31.46], [4.72, 7.44, 30.19], [3.43, 8.35, 30.19], [3.42, 9.27, 28.87], [4.73, 6.53, 28.92], [4.7, 7.47, 27.57], [3.42, 8.34, 27.56], [3.35, 9.49, 26.16], [4.72, 6.39, 26.42], [3.43, 2.12, 38.86], [4.72, 2.77, 39.07], [4.72, 3.77, 37.87], [3.43, 4.65, 37.86], [3.43, 5.6, 36.53], [4.72, 2.84, 36.54], [4.72, 3.76, 35.28], [3.43, 4.68, 35.28], [3.43, 1.92, 34.01], [4.72, 2.84, 34.01], [4.72, 3.76, 32.73], [3.43, 4.68, 32.73], [3.43, 5.6, 31.46], [4.72, 2.84, 31.46], [4.72, 3.76, 30.19], [3.43, 4.68, 30.19], [3.43, 5.62, 28.95], [4.73, 2.85, 28.94], [4.74, 3.77, 27.67], [3.44, 4.65, 27.67], [3.47, 5.7, 26.64], [4.72, 2.87, 26.46], [3.43, 9.47, 38.86], [4.72, 10.12, 39.07], [4.72, 0.09, 37.87], [3.43, 0.98, 37.86], [3.43, 1.93, 36.53], [4.72, 10.19, 36.54], [4.72, 0.09, 35.28], [3.43, 1.01, 35.28], [3.43, 9.27, 34.01], [4.72, 10.19, 34.01], [4.72, 0.09, 32.73], [3.43, 1.01, 32.73], [3.43, 1.92, 31.46], [4.72, 10.19, 31.46], [4.72, 0.09, 30.19], [3.43, 1.01, 30.19], [3.43, 1.93, 28.95], [4.71, 10.19, 28.9], [4.74, 0.11, 27.59], [3.44, 1.0, 27.62], [3.43, 2.15, 26.69], [4.73, 10.17, 26.34], [0.84, 5.79, 38.86], [2.13, 6.45, 39.07], [2.13, 7.44, 37.87], [0.84, 8.33, 37.86], [0.84, 9.28, 36.53], [2.13, 6.52, 36.54], [2.13, 7.44, 35.28], [0.84, 8.35, 35.28], [0.84, 5.6, 34.01], [2.13, 6.52, 34.01], [2.13, 7.44, 32.73], [0.84, 8.35, 32.73], [0.84, 9.27, 31.46], [2.13, 6.52, 31.46], [2.13, 7.44, 30.19], [0.84, 8.35, 30.19], [0.83, 9.3, 28.93], [2.13, 6.52, 28.91], [2.16, 7.48, 27.61], [0.84, 8.35, 27.59], [0.83, 9.52, 26.62], [2.18, 6.4, 26.35], [0.84, 2.12, 38.86], [2.13, 2.77, 39.07], [2.13, 3.77, 37.87], [0.84, 4.65, 37.86], [0.84, 5.6, 36.53], [2.13, 2.84, 36.54], [2.13, 3.76, 35.28], [0.84, 4.68, 35.28], [0.84, 1.92, 34.01], [2.13, 2.84, 34.01], [2.13, 3.76, 32.73], [0.84, 4.68, 32.73], [0.84, 5.6, 31.46], [2.13, 2.84, 31.46], [2.13, 3.76, 30.19], [0.84, 4.68, 30.19], [0.84, 5.62, 28.94], [2.13, 2.84, 28.93], [2.14, 3.76, 27.64], [0.85, 4.66, 27.63], [0.84, 5.76, 26.62], [2.15, 2.77, 26.47], [0.84, 9.47, 38.86], [2.13, 10.12, 39.07], [2.13, 0.09, 37.87], [0.84, 0.98, 37.86], [0.84, 1.93, 36.53], [2.13, 10.19, 36.54], [2.13, 0.09, 35.28], [0.84, 1.01, 35.28], [0.84, 9.27, 34.01], [2.13, 10.19, 34.01], [2.13, 0.09, 32.73], [0.84, 1.01, 32.73], [0.84, 1.92, 31.46], [2.13, 10.19, 31.46], [2.13, 0.09, 30.19], [0.84, 1.01, 30.19], [0.83, 1.92, 28.9], [2.13, 10.2, 28.92], [2.11, 0.12, 27.6], [0.82, 1.01, 27.6], [0.82, 2.0, 26.31], [2.08, 10.23, 26.41]], "largest_force_eV_per_A": 0.249}, "run_times": ["structure search with the learned potential PET-MAD and D3 (228 atoms): 1,040 s on 16 vCPUs (Intel Xeon).", "r²SCAN+rVV10 potentials and edges of a bulk crystal in our DFT code, 2 runs (2 to 4 atoms): 5 to 6 s each on 16 vCPUs (AMD EPYC, Intel Xeon).", "HSE06 band edges of a bulk crystal in our DFT code, 2 runs (2 to 4 atoms): 6 to 9 s each on 16 vCPUs (AMD EPYC, Intel Xeon).", "r²SCAN+rVV10 relaxation of a slab in our DFT code, 3 runs (96 to 228 atoms): 100 to 482 s each on 16 vCPUs (AMD EPYC).", "r²SCAN+rVV10 single point of a slab in our DFT code, 3 runs (96 to 228 atoms): 30 to 102 s each on 16 vCPUs (AMD EPYC)."]}